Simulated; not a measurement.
{"material": "P4₂/nmc HfO₂(100) on P3₁21 GeO₂(10-11)", "family": "junctions of semiconductors and insulators", "design": {"substrate": "GeO2 P3_121", "film": "HfO2 P4_2/nmc", "fit": 1}, "method": "One abrupt interface between two stoichiometric slabs in vacuum, at 0 K, with the film strained to the substrate. Indices are on the axes of each space group's standard setting. Each crystal was relaxed beforehand in r²SCAN+rVV10 in VASP. The learned potential PET-MAD ranked its faces and endings, and with D3 chose the arrangement, and but for magnetic metals and some other magnets set the film's thinning and inner displacements and each slab's far face, which DFT holds as they are. r²SCAN+rVV10 in our DFT code (PAW, 480 eV, dipole correction) relaxed up to 6 Å on each side of the interface, and the same atoms of each slab alone, for up to three pairs of endings. The values are those of the pair with the highest work of separation less the cost of its two cuts, which is the potential's less what the bare slabs gain in DFT. That pair's bare substrate is then looked up in a table, made once beforehand, of the slabs that this library's calculations relaxed for the same cut of that face. The lowest in the same cell and on the same k-mesh is taken, unless one on another mesh, or in a smaller cell that tiles this one, is clearly lower. Any with more paired anions is passed over. The table's slab is run as it stands, in this cell and on this k-mesh, and here it's 0.21 J/m² lower than the search's own. So the work of separation, the substrate's bare levels and the dipole are that slab's. The bare film is the search's own, and may not be its lowest. The field that carries the joined cell's band edges to the interface is still fitted with the search's own slab. Band edges are those of the unstrained bulk crystals in HSE06, plus any spin–orbit shift, lined up by the atoms' potentials in each slab's middle, and followed to the interface along any field there. The spin–orbit shifts of GeO₂ and HfO₂ are from r²SCAN in VASP. A bare slab's levels follow its field only until a band edge reaches the Fermi level, but the dipole follows it all the way, as the joined cell's levels do.", "check_against_measurements": {"summary": "The valence offsets were compared with published measurements on 103 pairs, whatever face was measured, and the conduction offsets on 40, many of them derived from measured gaps. They were 0.91 and 0.93 eV off (root mean square). Half of the valence offsets were within 0.38 eV, but 19 missed by over 1 eV, and the worst by 3.9 eV. Sorted afterwards, those with a face that is said to be made neutral by a partly filled plane, or with a warning of a field, did no better than predicting no change, and those with a gap of over 6 eV were about 1.2 eV off. The work and the dipole are unchecked. About a fifth of the library was added after this comparison: most of its magnets, ordered alloys and semimetals, every crystal of over 24 atoms, and those with Pr, Nd or a noble gas.", "properties": {"valence offset": {"bar": "missed, with a mean error in a change of 0.92 eV, against a bar of 0.35 and 1.76 for predicting no change", "least_change_taken_as_resolved": "0.95 eV"}, "conduction offset": {"bar": "missed, with a mean error in a change of 0.70 eV, against a bar of 0.35 and 1.42 for predicting no change", "least_change_taken_as_resolved": "0.95 eV"}}}, "warnings": ["Nothing tests how far the two crystals would react in time, or whether this interface could be grown. Other faces, endings or oxygen contents can give very different values."], "caution": "Some of these results are doubtful; see the notes after them.", "substrate": {"formula": "GeO2", "space_group": "P3_121", "lattice_lengths_A": [4.927, 4.927, 5.651], "face": "(10-11)", "cells_in_the_ending": 1, "outer_planes_before_relaxing": "O, GeO at 0.9 Å, GeO₂ at 1.3 Å, GeO at 1.8 Å", "on_the_relaxed_bare_face": "each element's outermost atom lies at a depth of 0.0 Å for O and 1.1 Å for Ge", "hse06_gap_eV": 5.43, "r2scan_rvv10_gap_without_spin_orbit_coupling_eV": 4.14, "spin_orbit_coupling_included": true, "bare_ionisation_energy_eV": 9.5, "bare_electron_affinity_eV": 4.06}, "film": {"formula": "HfO2", "space_group": "P4_2/nmc", "lattice_lengths_A": [3.564, 3.564, 5.152], "face": "(100)", "cells_in_the_ending": 1, "outer_planes_before_relaxing": "HfO₂, HfO₂ at 1.8 Å", "on_the_relaxed_bare_face": "each element's outermost atom lies at a depth of 0.0 Å for O and 0.3 Å for Hf", "note": "The lattice lengths are the unstrained crystal's, and the bare levels the strained film's.", "hse06_gap_eV": 6.3, "r2scan_rvv10_gap_without_spin_orbit_coupling_eV": 5.16, "spin_orbit_coupling_included": true, "bare_ionisation_energy_eV": 6.86, "bare_electron_affinity_eV": 0.55}, "fit": "4 cells of HfO₂(100) on 2 of GeO₂(10-11), with [001] along [1-210], in 69.8 Å² and 240 atoms; the film is strained by −0.7% and −4.4% in the plane and +1.5% along its normal", "values": {"valence_offset_eV": 0.79, "conduction_offset_eV": 1.67, "work_of_separation_J_per_m2": 1.68, "shortest_distance_across_A": 1.75, "interface_dipole_eV": -1.88, "alignment": "staggered (type II), with the lower conduction edge in GeO₂ and the higher valence edge in HfO₂"}, "standard_errors": {}, "definitions": {"valence_offset_eV": "The film's valence edge less the substrate's.", "conduction_offset_eV": "The film's conduction edge less the substrate's.", "work_of_separation_J_per_m2": "The energy to part the interface into two relaxed slabs, with the film still strained.", "shortest_distance_across_A": "The shortest distance between an atom of the substrate and one of the film.", "interface_dipole_eV": "How far joining raises the film's levels against the substrate's, from where a common vacuum level puts them."}, "search": ["the learned potential PET-MAD, with D3's dispersion, relaxed 32 placings, and has a work of separation of 1.89 J/m² for this one, against its own bare slabs", "GeO₂ ends, before relaxing and in one cell of its face, in O, GeO at 0.9 Å, GeO₂ at 1.3 Å, GeO at 1.8 Å", "HfO₂ ends, before relaxing and in one cell of its face, in HfO₂, HfO₂ at 1.8 Å"], "other_endings": [], "bonding": "shortest distance across 1.75 Å (O–Ge, the film's atom first); contacts within 1.17 times their covalent radii and 0.7 Å of both atoms' shortest: O–Ge 2.9 per nm² at 1.75 Å, Hf–O 4.3 per nm² at 2.00–2.48 Å", "structure": {"cell_A": [[4.927, 0.0, 0.0], [0.0, 14.162, 0.0], [0.0, 0.0, 53.76]], "symbols": "O O Ge O Ge O Ge O O O O Ge O Ge O Ge O O O O Ge O Ge O Ge O O O O Ge O Ge O Ge O O O O Ge O Ge O Ge O O O O Ge O Ge O Ge O O O O Ge O Ge O Ge O O O O Ge O Ge O Ge O O O O Ge O Ge O Ge O O O O Ge O Ge O Ge O O O O Ge O Ge O Ge O O O O Ge O Ge O Ge O O Hf O O Hf O O Hf O O Hf O O Hf O O Hf O O Hf O O Hf O O Hf O O Hf O O Hf O O Hf O O Hf O O Hf O O Hf O O Hf O O Hf O O Hf O O Hf O O Hf O O Hf O O Hf O O Hf O O Hf O O Hf O O Hf O O Hf O O Hf O O Hf O O Hf O O Hf O O Hf O O Hf O O Hf O O Hf O O Hf O O Hf O O Hf O O Hf O O Hf O O Hf O O Hf O O Hf O O Hf O O", "substrate_atoms": 108, "positions_from_the_learned_potential_A": [[1.52, 1.93, 7.06], [4.48, 4.03, 7.77], [3.96, 14.14, 9.16], [2.32, 5.78, 8.36], [0.6, 2.66, 8.21], [4.75, 6.81, 8.91], [3.93, 5.26, 8.81], [4.39, 1.62, 9.22], [1.4, 3.35, 9.7], [3.9, 4.8, 10.52], [1.8, 6.72, 11.11], [1.16, 2.75, 11.29], [2.0, 1.22, 11.59], [2.81, 5.28, 11.75], [4.5, 2.46, 11.98], [3.62, 1.0, 12.18], [1.73, 4.05, 12.32], [3.76, 5.78, 13.11], [3.76, 0.46, 13.82], [1.73, 2.19, 14.61], [3.56, 5.3, 14.78], [4.37, 3.77, 15.07], [2.73, 0.87, 15.17], [1.91, 5.05, 15.26], [1.1, 3.52, 15.55], [4.19, 6.62, 15.73], [3.76, 1.27, 16.51], [1.3, 3.04, 17.23], [4.19, 4.77, 18.01], [3.56, 0.79, 18.19], [1.91, 6.34, 18.48], [0.26, 3.44, 18.57], [1.91, 0.54, 18.67], [3.56, 6.09, 18.96], [4.19, 2.12, 19.13], [1.3, 3.85, 19.92], [3.76, 5.61, 20.63], [4.14, 0.24, 21.38], [1.09, 3.35, 21.59], [1.89, 1.83, 21.9], [2.72, 5.99, 21.99], [4.36, 3.1, 22.04], [3.56, 1.58, 22.34], [1.72, 4.66, 22.55], [3.64, 6.39, 23.42], [3.79, 1.07, 24.0], [1.66, 2.67, 24.92], [3.79, 5.93, 25.09], [4.7, 4.46, 25.17], [2.79, 1.39, 25.38], [2.35, 5.49, 26.11], [1.25, 4.01, 25.97], [2.05, 14.02, 25.9], [3.5, 2.03, 26.79], [3.99, 9.01, 7.06], [2.02, 11.11, 7.77], [1.49, 7.06, 9.16], [4.78, 12.87, 8.36], [3.07, 9.74, 8.21], [2.28, 13.89, 8.91], [1.46, 12.34, 8.81], [1.93, 8.7, 9.22], [3.87, 10.43, 9.7], [1.43, 11.88, 10.52], [4.27, 13.8, 11.11], [3.62, 9.83, 11.29], [4.47, 8.3, 11.59], [0.34, 12.36, 11.75], [2.04, 9.54, 11.98], [1.15, 8.08, 12.18], [4.19, 11.13, 12.32], [1.3, 12.86, 13.11], [1.3, 7.54, 13.82], [4.19, 9.28, 14.61], [1.1, 12.38, 14.78], [1.91, 10.85, 15.07], [0.26, 7.95, 15.17], [4.37, 12.13, 15.26], [3.56, 10.6, 15.55], [1.73, 13.71, 15.73], [1.3, 8.36, 16.51], [3.76, 10.12, 17.23], [1.73, 11.85, 18.01], [1.1, 7.87, 18.19], [4.37, 13.42, 18.48], [2.73, 10.52, 18.57], [4.37, 7.62, 18.67], [1.1, 13.17, 18.96], [1.73, 9.2, 19.13], [3.76, 10.93, 19.92], [1.3, 12.69, 20.63], [1.75, 7.31, 21.38], [3.58, 10.43, 21.59], [4.38, 8.9, 21.9], [0.23, 13.1, 21.94], [1.91, 10.17, 22.02], [1.12, 8.64, 22.32], [4.22, 11.74, 22.54], [1.24, 13.58, 23.27], [1.33, 8.09, 23.95], [4.36, 9.84, 25.09], [1.24, 12.86, 24.85], [2.16, 11.39, 24.89], [0.58, 8.58, 25.44], [4.62, 12.64, 25.6], [3.62, 11.21, 25.85], [4.59, 7.18, 25.98], [1.83, 9.06, 26.52], [2.08, 12.74, 46.39], [0.95, 0.35, 46.7], [3.34, 0.35, 46.63], [4.57, 0.35, 45.01], [0.81, 12.74, 44.81], [3.28, 12.74, 44.79], [2.34, 12.74, 42.88], [1.34, 0.35, 42.9], [3.82, 0.35, 43.0], [4.83, 0.35, 41.16], [0.96, 12.74, 41.16], [3.41, 12.74, 41.16], [2.38, 12.74, 39.35], [1.32, 0.35, 39.35], [3.8, 0.34, 39.35], [4.83, 0.35, 37.54], [0.96, 12.74, 37.54], [3.41, 12.74, 37.54], [2.38, 12.74, 35.73], [1.32, 0.35, 35.73], [3.8, 0.34, 35.73], [4.83, 0.35, 33.92], [0.96, 12.74, 33.93], [3.41, 12.74, 33.92], [2.41, 12.75, 32.08], [1.34, 0.43, 32.1], [3.83, 0.2, 32.05], [0.0, 0.51, 30.2], [0.94, 12.85, 30.36], [3.31, 12.26, 30.21], [2.21, 12.78, 28.62], [1.19, 0.44, 28.48], [3.58, 0.18, 28.77], [2.08, 2.12, 46.39], [0.95, 3.89, 46.7], [3.34, 3.89, 46.63], [4.57, 3.89, 45.01], [0.81, 2.12, 44.81], [3.28, 2.12, 44.79], [2.34, 2.12, 42.88], [1.34, 3.89, 42.9], [3.82, 3.89, 43.0], [4.83, 3.89, 41.16], [0.96, 2.12, 41.16], [3.41, 2.12, 41.16], [2.38, 2.12, 39.35], [1.32, 3.89, 39.35], [3.8, 3.88, 39.35], [4.83, 3.89, 37.54], [0.96, 2.12, 37.54], [3.41, 2.12, 37.54], [2.38, 2.12, 35.73], [1.32, 3.89, 35.73], [3.8, 3.88, 35.73], [4.83, 3.89, 33.92], [0.96, 2.12, 33.93], [3.41, 2.12, 33.92], [2.36, 2.17, 32.14], [1.27, 3.92, 32.17], [3.75, 3.91, 32.13], [4.68, 3.93, 30.33], [1.06, 2.34, 30.17], [3.51, 2.1, 30.39], [2.53, 2.04, 28.53], [1.24, 3.75, 27.7], [3.52, 3.99, 28.69], [2.08, 5.66, 46.39], [0.95, 7.43, 46.7], [3.34, 7.43, 46.63], [4.57, 7.43, 45.01], [0.81, 5.66, 44.81], [3.28, 5.66, 44.79], [2.34, 5.66, 42.88], [1.34, 7.43, 42.9], [3.82, 7.43, 43.0], [4.83, 7.43, 41.16], [0.96, 5.66, 41.16], [3.41, 5.66, 41.16], [2.38, 5.66, 39.35], [1.32, 7.43, 39.35], [3.8, 7.42, 39.35], [4.83, 7.43, 37.54], [0.96, 5.66, 37.54], [3.41, 5.66, 37.54], [2.38, 5.66, 35.73], [1.32, 7.43, 35.73], [3.8, 7.42, 35.73], [4.83, 7.43, 33.92], [0.96, 5.66, 33.93], [3.41, 5.66, 33.92], [2.35, 5.7, 32.16], [1.29, 7.37, 32.15], [3.79, 7.55, 32.08], [4.71, 7.45, 30.08], [1.0, 5.52, 30.09], [3.43, 5.77, 30.39], [2.34, 5.72, 28.53], [1.05, 7.41, 28.48], [3.47, 7.4, 28.47], [2.08, 9.2, 46.39], [0.95, 10.97, 46.7], [3.34, 10.97, 46.63], [4.57, 10.97, 45.01], [0.81, 9.2, 44.81], [3.28, 9.2, 44.79], [2.34, 9.2, 42.88], [1.34, 10.97, 42.9], [3.82, 10.97, 43.0], [4.83, 10.97, 41.16], [0.96, 9.2, 41.16], [3.41, 9.2, 41.16], [2.38, 9.2, 39.35], [1.32, 10.97, 39.35], [3.8, 10.96, 39.35], [4.83, 10.97, 37.54], [0.96, 9.2, 37.54], [3.41, 9.2, 37.54], [2.38, 9.2, 35.73], [1.32, 10.97, 35.73], [3.8, 10.96, 35.73], [4.83, 10.97, 33.92], [0.96, 9.2, 33.93], [3.41, 9.2, 33.92], [2.4, 9.16, 32.09], [1.27, 10.97, 32.07], [3.74, 10.92, 32.2], [4.92, 10.94, 30.41], [1.05, 9.09, 30.37], [3.51, 9.36, 30.11], [2.13, 9.15, 28.48], [1.04, 10.96, 28.65], [3.27, 11.25, 27.56]], "relaxed_positions_A": [[1.52, 1.93, 7.06], [4.48, 4.03, 7.77], [3.96, 14.14, 9.16], [2.32, 5.78, 8.36], [0.6, 2.66, 8.21], [4.75, 6.81, 8.91], [3.93, 5.26, 8.81], [4.39, 1.62, 9.22], [1.4, 3.35, 9.7], [3.9, 4.8, 10.52], [1.8, 6.72, 11.11], [1.16, 2.75, 11.29], [2.0, 1.22, 11.59], [2.81, 5.28, 11.75], [4.5, 2.46, 11.98], [3.62, 1.0, 12.18], [1.73, 4.05, 12.32], [3.76, 5.78, 13.11], [3.76, 0.46, 13.82], [1.73, 2.19, 14.61], [3.56, 5.3, 14.78], [4.37, 3.77, 15.07], [2.73, 0.87, 15.17], [1.91, 5.05, 15.26], [1.1, 3.52, 15.55], [4.19, 6.62, 15.73], [3.76, 1.27, 16.51], [1.3, 3.04, 17.23], [4.19, 4.77, 18.01], [3.56, 0.79, 18.19], [1.91, 6.34, 18.48], [0.26, 3.44, 18.57], [1.91, 0.54, 18.67], [3.56, 6.09, 18.96], [4.19, 2.12, 19.13], [1.3, 3.85, 19.92], [3.76, 5.61, 20.63], [4.14, 0.24, 21.37], [1.08, 3.36, 21.59], [1.89, 1.83, 21.88], [2.71, 5.99, 21.98], [4.35, 3.1, 22.04], [3.55, 1.57, 22.33], [1.72, 4.67, 22.55], [3.66, 6.4, 23.39], [3.79, 1.06, 23.99], [1.66, 2.67, 24.9], [3.78, 5.93, 25.07], [4.69, 4.45, 25.15], [2.79, 1.38, 25.37], [2.34, 5.49, 26.06], [1.24, 4.01, 25.94], [2.03, 14.02, 25.89], [3.51, 2.03, 26.78], [3.99, 9.01, 7.06], [2.02, 11.11, 7.77], [1.49, 7.06, 9.16], [4.78, 12.87, 8.36], [3.07, 9.74, 8.21], [2.28, 13.89, 8.91], [1.46, 12.34, 8.81], [1.93, 8.7, 9.22], [3.87, 10.43, 9.7], [1.43, 11.88, 10.52], [4.27, 13.8, 11.11], [3.62, 9.83, 11.29], [4.47, 8.3, 11.59], [0.34, 12.36, 11.75], [2.04, 9.54, 11.98], [1.15, 8.08, 12.18], [4.19, 11.13, 12.32], [1.3, 12.86, 13.11], [1.3, 7.54, 13.82], [4.19, 9.28, 14.61], [1.1, 12.38, 14.78], [1.91, 10.85, 15.07], [0.26, 7.95, 15.17], [4.37, 12.13, 15.26], [3.56, 10.6, 15.55], [1.73, 13.71, 15.73], [1.3, 8.36, 16.51], [3.76, 10.12, 17.23], [1.73, 11.85, 18.01], [1.1, 7.87, 18.19], [4.37, 13.42, 18.48], [2.73, 10.52, 18.57], [4.37, 7.62, 18.67], [1.1, 13.17, 18.96], [1.73, 9.2, 19.13], [3.76, 10.93, 19.92], [1.3, 12.69, 20.63], [1.73, 7.31, 21.37], [3.57, 10.43, 21.59], [4.37, 8.9, 21.89], [0.22, 13.1, 21.94], [1.9, 10.17, 22.01], [1.11, 8.64, 22.31], [4.21, 11.75, 22.53], [1.25, 13.57, 23.26], [1.34, 8.08, 23.94], [4.36, 9.84, 25.06], [1.23, 12.86, 24.84], [2.15, 11.39, 24.88], [0.58, 8.58, 25.43], [4.6, 12.64, 25.57], [3.61, 11.2, 25.82], [4.58, 7.18, 25.95], [1.82, 9.06, 26.5], [2.08, 12.75, 46.38], [0.95, 0.36, 46.69], [3.34, 0.36, 46.62], [4.58, 0.36, 45.0], [0.81, 12.75, 44.8], [3.28, 12.75, 44.78], [2.35, 12.75, 42.87], [1.35, 0.36, 42.89], [3.83, 0.36, 43.0], [4.84, 0.36, 41.15], [0.97, 12.75, 41.15], [3.42, 12.75, 41.15], [2.38, 12.74, 39.34], [1.32, 0.35, 39.34], [3.8, 0.35, 39.34], [4.84, 0.36, 37.53], [0.97, 12.75, 37.53], [3.42, 12.75, 37.53], [2.38, 12.74, 35.72], [1.32, 0.35, 35.72], [3.8, 0.35, 35.72], [4.84, 0.36, 33.92], [0.97, 12.75, 33.92], [3.42, 12.75, 33.91], [2.42, 12.76, 32.07], [1.35, 0.44, 32.08], [3.84, 0.21, 32.03], [0.01, 0.52, 30.19], [0.94, 12.85, 30.35], [3.31, 12.25, 30.19], [2.21, 12.78, 28.6], [1.18, 0.44, 28.46], [3.57, 0.19, 28.77], [2.08, 2.13, 46.38], [0.95, 3.9, 46.69], [3.34, 3.9, 46.62], [4.58, 3.9, 45.0], [0.81, 2.13, 44.8], [3.28, 2.13, 44.78], [2.35, 2.13, 42.87], [1.35, 3.9, 42.89], [3.83, 3.9, 43.0], [4.84, 3.9, 41.15], [0.97, 2.13, 41.15], [3.42, 2.13, 41.15], [2.38, 2.12, 39.34], [1.32, 3.89, 39.34], [3.8, 3.89, 39.34], [4.84, 3.9, 37.53], [0.97, 2.13, 37.53], [3.42, 2.13, 37.53], [2.38, 2.12, 35.72], [1.32, 3.89, 35.72], [3.8, 3.89, 35.72], [4.84, 3.9, 33.92], [0.97, 2.13, 33.92], [3.42, 2.13, 33.91], [2.36, 2.18, 32.13], [1.27, 3.92, 32.16], [3.75, 3.92, 32.12], [4.67, 3.94, 30.32], [1.07, 2.35, 30.16], [3.52, 2.11, 30.37], [2.52, 2.04, 28.53], [1.23, 3.77, 27.67], [3.51, 3.99, 28.68], [2.08, 5.67, 46.38], [0.95, 7.44, 46.69], [3.34, 7.44, 46.62], [4.58, 7.44, 45.0], [0.81, 5.67, 44.8], [3.28, 5.67, 44.78], [2.35, 5.67, 42.87], [1.35, 7.44, 42.89], [3.83, 7.44, 43.0], [4.84, 7.44, 41.15], [0.97, 5.67, 41.15], [3.42, 5.67, 41.15], [2.38, 5.66, 39.34], [1.32, 7.43, 39.34], [3.8, 7.43, 39.34], [4.84, 7.44, 37.53], [0.97, 5.67, 37.53], [3.42, 5.67, 37.53], [2.38, 5.66, 35.72], [1.32, 7.43, 35.72], [3.8, 7.43, 35.72], [4.84, 7.44, 33.92], [0.97, 5.67, 33.92], [3.42, 5.67, 33.91], [2.35, 5.7, 32.16], [1.3, 7.38, 32.14], [3.79, 7.55, 32.07], [4.7, 7.45, 30.07], [0.99, 5.53, 30.08], [3.42, 5.77, 30.37], [2.33, 5.72, 28.53], [1.05, 7.42, 28.47], [3.46, 7.4, 28.45], [2.08, 9.21, 46.38], [0.95, 10.98, 46.69], [3.34, 10.98, 46.62], [4.58, 10.98, 45.0], [0.81, 9.21, 44.8], [3.28, 9.21, 44.78], [2.35, 9.21, 42.87], [1.35, 10.98, 42.89], [3.83, 10.98, 43.0], [4.84, 10.98, 41.15], [0.97, 9.21, 41.15], [3.42, 9.21, 41.15], [2.38, 9.2, 39.34], [1.32, 10.97, 39.34], [3.8, 10.97, 39.34], [4.84, 10.98, 37.53], [0.97, 9.21, 37.53], [3.42, 9.21, 37.53], [2.38, 9.2, 35.72], [1.32, 10.97, 35.72], [3.8, 10.97, 35.72], [4.84, 10.98, 33.92], [0.97, 9.21, 33.92], [3.42, 9.21, 33.91], [2.41, 9.17, 32.08], [1.29, 10.98, 32.06], [3.75, 10.93, 32.19], [4.92, 10.95, 30.4], [1.05, 9.1, 30.37], [3.51, 9.36, 30.09], [2.12, 9.15, 28.48], [1.04, 10.96, 28.63], [3.27, 11.24, 27.53]], "largest_force_eV_per_A": 0.021}, "notes_on_the_results": {"warnings": ["Alone, the slab of GeO₂ has states deep in its gap, as a face that isn't fully reconstructed does. Its bare levels, the dipole and the work may therefore be far from a real surface's, and so may the line-up where the crystals hardly bond.", "Alone, the slab of GeO₂ has rearranged, moving an atom of O by 2.0 Å. Its bare levels are that slab's, and the work is measured against it.", "The method joins the film to the table's slab again only where under 0.5 J/m² of work is left, so this joined cell is the search's own, and may not be the lowest. A lower one would have a higher work, and could have another line-up and dipole.", "The comparison with measurements had each search's own bare slabs and joined cell, so it doesn't test a work that is found this way."]}, "run_times": ["structure search with the learned potential PET-MAD and D3 (240 atoms): 565 s on 16 vCPUs (Intel Xeon).", "r²SCAN+rVV10 potentials and edges of a bulk crystal in our DFT code, 2 runs (6 to 9 atoms): 4 s each on 16 vCPUs (AMD EPYC).", "HSE06 band edges of a bulk crystal in our DFT code, 2 runs (6 to 9 atoms): 7 to 9 s each on 16 vCPUs (AMD EPYC).", "r²SCAN+rVV10 relaxation of a slab in our DFT code, 3 runs (108 to 240 atoms): 128 to 1,306 s each on 16 vCPUs (AMD EPYC).", "r²SCAN+rVV10 single point of a slab in our DFT code, 3 runs (108 to 240 atoms): 88 to 467 s each on 16 vCPUs (AMD EPYC).", "r²SCAN+rVV10 single point of the table's slab in our DFT code (108 atoms): 56 s on 16 vCPUs (AMD EPYC).", "HSE06 band edges of GeO₂, at listed points and over the zone, in our DFT code (9 atoms): 12 s on 16 vCPUs (Intel Xeon).", "HSE06 band edges of HfO₂, at listed points and over the zone, in our DFT code (6 atoms): 7 s on 16 vCPUs (AMD EPYC)."]}